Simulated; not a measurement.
{"formula": "BaIrH5", "space_group": "Pna2_1", "property": "orbital make-up of the electronic states", "method": {"name": "r²SCAN, with Löwdin's projections of the states", "program": "our DFT code", "known_error": "In our tests on 61 crystals, our DFT code and VASP agreed within 0.05 eV on a centre and 1 point on a share nine times in ten, but another choice of orbitals often changes a share by 10 to 60% of itself, and typically moves a centre by 0.1 eV, or by 0.3 for an early metal's d and 0.7 for a metal's p."}, "notes": ["Our DFT code projects the states on free atoms' orbitals, made orthogonal by Löwdin's method, and our own script averages over energy, so counts and shares are approximate.", "A shell's centre is the mean energy of the middle 80% of its filled states, over all its element's atoms, and its marks are the means around their 10% and 90% points. Its count includes its share of the bonds, so a formally empty shell has one too.", "Energies are from the valence-band top, and states are counted down to −12 eV, or −17 for Ba 5p. A shell may have gaps between its marks, so its centre is a mean and needn't be a level. Weight in a distant band can pull a mark far out, and the centre too.", "The shares of the highest filled and the lowest empty state are means over any states that are degenerate with them. Those within 0.3 eV can differ, since a flatter band nearby can outweigh that state.", "The rest of the states lies in shells that aren't named, such as most elements' outer s, or in no orbital, as between the atoms. Most metals' empty p shells aren't projected on, so their neighbours' counts and shares take in part of that weight.", "The empty d shell of Ba is projected on for the shares, and not for the counts.", "The d shell of Ba is wide enough to take in part of the neighbours' states, so its weight in the filled states can be too high.", "These states are calculated without spin–orbit coupling, which would split Ba 5p and Ir 5d.", "The remaining notes are on the crystal's structure and ground state.", "The gap in r²SCAN is typically 20 to 30% too narrow, by our tests.", "With spin–orbit coupling a gap in r²SCAN is usually too narrow, so it needn't be nearer the real one than the gap without."], "structure": {"cell": {"a": 9.578, "b": 6.847, "c": 4.934}, "sites": [["Ba", "4a", 0.1869, 0.1466, 0], ["Ir", "4a", 0.0433, 0.6474, 0.0088], ["H", "4a", 0.0208, 0.5554, 0.3375], ["H", "4a", 0.0783, 0.7885, 0.7541], ["H", "4a", 0.089, 0.8206, 0.2156], ["H", "4a", 0.1167, 0.2664, 0.5058], ["H", "4a", 0.2051, 0.551, 0.0027]], "relaxed_in": "r²SCAN", "starting_structure": "a guess, made by putting other elements into another crystal's structure, and relaxing or resizing it with learned potentials"}, "values": {"filled_shells": {"Ba 5p": {"electrons_per_atom": 6.0, "centre_eV": -11.79, "lower_mark_eV": -12.0, "upper_mark_eV": -10.9}, "Ir 5d": {"electrons_per_atom": 8.1, "centre_eV": -1.62, "lower_mark_eV": -4.9, "upper_mark_eV": -0.3}, "H 1s": {"electrons_per_atom": 1.3, "centre_eV": -3.22, "lower_mark_eV": -6.1, "upper_mark_eV": -1.0}}, "shares_within_0.3_eV_of_the_valence_band_top_percent": {"Ir 5d": 87, "H 1s": 9, "Ba 5d": 2, "the rest": 2}, "shares_within_0.3_eV_of_the_conduction_band_bottom_percent": {"Ba 5d": 43, "Ir 5d": 37, "H 1s": 14, "the rest": 6}, "shares_of_the_highest_filled_state_percent": {"Ir 5d": 83, "H 1s": 14, "Ba 5d": 1, "the rest": 2}, "shares_of_the_lowest_empty_state_percent": {"Ba 5d": 43, "Ir 5d": 39, "H 1s": 8, "the rest": 10}}, "ground_state": {"method": "r²SCAN", "program": "our DFT code", "energy_above_hull_meV_per_atom": 0, "magnetic_order": "none"}, "notes_on_the_results": {"notes": ["The highest energy at which Ba 5p holds most of the states is −11.55 eV, and the next band begins 4.10 eV above that."]}, "run_times": {"this_property": ["Our DFT code, r²SCAN single point with density of states, 2 runs (28 atoms, 60 k-points, 528-point k-mesh for the density of states): 81 to 87 s each on 16 vCPUs (Intel Xeon).", "Of these, the runs added for the analysis of the shells (methods run: r²SCAN) used 22 vCPU-minutes.", "Of these, the runs added for the analysis of the band edges (methods run: r²SCAN) used 23 vCPU-minutes.", "A calculation may also rest on runs that weren't added for it."]}}